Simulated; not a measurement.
{"property": "nucleation of a metal on a surface: a small cluster, flat against heaped", "metal": "In", "atoms": 3, "substrate": "α-cristobalite SiO₂(101) with 4.9 single silanols per nm²", "series": ["In clusters on α-cristobalite SiO₂(101) with 4.9 single silanols per nm², by the number of atoms", "Clusters of 3 atoms on α-cristobalite SiO₂(101) with 4.9 single silanols per nm², by the metal", "Clusters of 3 In atoms, by the substrate"], "slab": "The slab was cut from the bulk crystal, with two sheets of tetrahedra. Its lowest layers are held at the bulk's places, and their cut bonds are capped with H. Its top was annealed with the learned potential PET-MAD-S 1.6, and r²SCAN+rVV10 then chose among several forms. Its cell has 112 atoms.", "method": "Plane-wave PAW DFT, with a dipole correction, a 2×2 k-mesh and 0.03 eV of Gaussian smearing, from which the energies are extrapolated to none. r²SCAN+rVV10 (cutoff 570 eV) chose the structures. PBEsol (510 eV) and rev-vdW-DF2 (510 eV) relaxed those again wherever they give a value, with no wider search. All are on r²SCAN+rVV10's lattice. In the DFT code each final energy had a search for lower electronic states with collinear spins, which doesn't try every magnetic order. There is no spin–orbit, zero-point or thermal term, and no vibrations were calculated. The free atom is in each method's lowest state, which needn't be the real atom's.", "search": "The learned potentials PET-MAD-S v1.6.0 and PET-OMat-S v1.0.0 (with D3) and a third one relaxed 390 random, grown and altered starts, and any that split or came within 4.3 Å of its periodic image was dropped. r²SCAN+rVV10 at 450 eV on a 1×1 k-mesh shifted off Γ began to relax 17 of their low structures, and went on with 8, of which 3 had the full settings. A potential also chose some of the relaxations' steps, but every structure here ends on DFT's own forces (at most 0.06 eV/Å, or 0.08 in the other relaxed methods).", "definitions": "A cluster is heaped if an atom sits on top of others, or stands over 1.2 Å above one and clearly further from the slab, so an upright one counts. Any other is called flat, and can be tilted, puckered or even three-dimensional. Either may be a saddle. One under which a bond of the slab has parted counts apart, as reacted. Reactions, alloying and defects weren't searched for. But for their difference, the energies are of the lower of flat and heaped, and a positive binding is a gain.", "known_errors": "This method missed our own marks against measurements. In r²SCAN+rVV10, dimers' binding on metals had a median error of 47% (0.09 eV; always guessing the measured median gives 34%), too strong in 6 of 14, with the right sign in 10 of 11 changes over 0.1 eV. Lone atoms' binding, nearly all on metals, had a median error of 26% (0.53 eV; always guessing the measured median gives 15%), too strong in 21 of 26, with the right sign in 48 of 62 changes over 0.1 eV. Whether the flat cluster of six is the lower gave the observed wetting in 50 of 59 pairs, and wrongly said 'wets' in 9 and 'does not wet' in 0, while guessing that metals alone are wetted gets 50. No nitride, silica or passivated face was among these. A search of twice the effort from another seed, on 25 random pairs of this sort, ended over 0.1 eV lower for 8 of 129 structures and as much higher for 1 (by at most 1.2 eV, or 11% of that one's binding against free atoms). It found 6 forms that the first hadn't, and missed 3. With a denser mesh (and a metal one layer thicker) or a wider sheet, the binding per atom of 12 clusters of four against free atoms moved by at most 0.09 eV (2%). Heaped less flat moved by at most 0.11 eV (10% of its mean size), but for one case whose new search missed the lowest heap, by 2.0 eV.", "doubts": ["Some of these results are doubtful; see the notes after them."], "energies_eV": {"heaped less flat, for the whole cluster (positive if flat is lower)": {"r²SCAN+rVV10": 0.07, "PBEsol": -0.01, "rev-vdW-DF2": 0.09}, "binding per atom, against lone adatoms": {"r²SCAN+rVV10": 0.59, "PBEsol": 0.66, "rev-vdW-DF2": 0.58}, "binding of the last atom, against a lone adatom": {"r²SCAN+rVV10": 0.97, "PBEsol": 1.18, "rev-vdW-DF2": 0.99}, "binding per atom, against free atoms": {"r²SCAN+rVV10": 1.27, "PBEsol": 1.26, "rev-vdW-DF2": 1.19}}, "agreement_on_the_sign": {"heaped less flat, for the whole cluster (positive if flat is lower)": "too close to tell, as a value is within 0.05 eV of zero", "binding per atom, against lone adatoms": "all 3 methods agree"}, "structures_in_r²SCAN+rVV10": {"surface_cell_ang": [[12.86, 0.0], [-2.05, 12.69]], "flat": {"shape": "planar", "raised_atoms": 0, "distances_between_neighbours_ang": [2.89, 3.08, 3.23], "each_atom's_nearest_in_the_slab_ang": ["O 2.77", "H 3.07, H 3.09, O 3.16", "H 2.75"], "heights_over_the_clean_slab's_highest_atom_but_H_ang": [1.69, 2.03, 1.68], "largest_move_of_a_slab_atom_but_H_ang": 0.4, "bader_charge_e": 0.22, "atoms'_Hirshfeld_moments_muB": [0.1, 0.6, 0.2], "moment_of_the_cell_muB": 1.0, "highest_filled_and_lowest_empty_level_on_the_mesh_from_the_vacuum_eV": [-4.03, -3.18], "binding_within_the_cluster_lifted_off_and_frozen_eV": 3.1, "binding_of_that_frozen_cluster_to_the_slab_eV": 0.71, "distance_to_its_periodic_image_ang": 10.0, "atoms_from_its_middle_ang": ["In 0.74 -1.60 -0.11", "In 1.09 1.24 0.23", "In -1.83 0.35 -0.12"], "nearest_slab_atoms_ang": ["H -4.38 0.53 -1.14", "O -1.38 -2.46 -1.68", "H 3.40 0.14 -1.46", "H 1.55 3.48 -1.85", "O 0.61 3.36 -2.07", "O -0.04 -0.90 -3.15"]}, "heaped": {"shape": "planar", "raised_atoms": 1, "distances_between_neighbours_ang": [2.85, 2.9, 3.08], "each_atom's_nearest_in_the_slab_ang": ["O 2.58", "H 3.08", "H 3.34"], "heights_over_the_clean_slab's_highest_atom_but_H_ang": [2.03, 3.53, 1.49], "largest_move_of_a_slab_atom_but_H_ang": 0.24, "bader_charge_e": 0.16, "atoms'_Hirshfeld_moments_muB": [0.5, 0.1, 0.3], "moment_of_the_cell_muB": 1.0, "highest_filled_and_lowest_empty_level_on_the_mesh_from_the_vacuum_eV": [-4.06, -3.2], "binding_within_the_cluster_lifted_off_and_frozen_eV": 3.09, "binding_of_that_frozen_cluster_to_the_slab_eV": 0.66, "distance_to_its_periodic_image_ang": 10.5, "atoms_from_its_middle_ang": ["In -0.30 -1.70 -0.32", "In -0.84 0.73 1.18", "In 1.14 0.97 -0.86"], "nearest_slab_atoms_ang": ["O 1.15 -2.47 -2.32", "H 1.19 -3.44 -2.33", "H -2.09 0.60 -1.64", "H -2.71 -3.21 -1.87", "O -2.45 -2.70 -2.64"]}}, "lone_adatom": {"binding_against_the_free_atom_eV": {"r²SCAN+rVV10": 0.69, "PBEsol": 0.6, "rev-vdW-DF2": 0.61}, "in_r²SCAN+rVV10": {"each_atom's_nearest_in_the_slab_ang": ["H 2.71, O 2.71, O 2.73, H 2.96, H 3.02"], "heights_over_the_clean_slab's_highest_atom_but_H_ang": [1.59], "largest_move_of_a_slab_atom_but_H_ang": 0.36, "bader_charge_e": 0.17, "atoms'_Hirshfeld_moments_muB": [0.7], "moment_of_the_cell_muB": 1.0, "highest_filled_and_lowest_empty_level_on_the_mesh_from_the_vacuum_eV": [-3.19, -1.83]}}, "free_atom's_unpaired_electrons": {"r²SCAN+rVV10": 1.0, "PBEsol": 1.0, "rev-vdW-DF2": 1.0, "HSE06+D3(BJ)": 1.0}, "clean_slab_in_r²SCAN+rVV10": {"band_edges_from_the_vacuum_on_a_2x2_mesh_through_Gamma_eV": [-8.31, -1.59]}, "other_runs": "Those of the lone adatom, the clean slab and the other references are in this pair's record of two atoms, and each smaller cluster's in its own.", "notes_on_the_results": {"doubts": ["Under the flat cluster, a slab atom over 4.5 Å away moved by 1.5 Å, so its energy may include a change of the surface itself."]}, "run_times": ["relaxations with a learned potential, and not DFT, 4 runs (115 atoms): 1 to 20 s each on one shared H100.", "search for a cluster's structures on the learned potential PET-MAD-S v1.6.0 (115 atoms): 1,022 s on 8 vCPUs (Intel Xeon).", "search for a cluster's structures on the learned potential PET-OMat-S v1.0.0 (115 atoms): 952 s on 8 vCPUs (Intel Xeon).", "r²SCAN+rVV10 points of a first look at a cluster, in the DFT code, 7 runs (115 atoms): 103 to 579 s each on 8 vCPUs (AMD EPYC, Intel Xeon).", "r²SCAN+rVV10 points of a first look at a cluster (first steps chosen on PET-MAD-S v1.6.0, corrected to them), in the DFT code, 4 runs (115 atoms): 176 to 339 s each on 8 vCPUs (AMD EPYC, Intel Xeon).", "r²SCAN+rVV10 points of a first look at a cluster (first steps chosen on PET-OMat-S v1.0.0, corrected to them), in the DFT code, 6 runs (115 atoms): 93 to 548 s each on 8 vCPUs (AMD EPYC, Intel Xeon).", "r²SCAN+rVV10 points that relax a cluster, in the DFT code, 5 runs (115 atoms): 178 to 379 s each on 8 vCPUs (AMD EPYC, Intel Xeon).", "r²SCAN+rVV10 points that relax a cluster (first steps chosen on PET-MAD-S v1.6.0, corrected to them), in the DFT code, 2 runs (115 atoms): 280 to 2,918 s each on 8 vCPUs (AMD EPYC, Intel Xeon).", "r²SCAN+rVV10 points that relax a cluster (first steps chosen on PET-OMat-S v1.0.0, corrected to them), in the DFT code (115 atoms): 523 s on 8 vCPUs (AMD EPYC 9755).", "r²SCAN+rVV10 points that relax a cluster, with the search for lower states, in the DFT code, 3 runs (115 atoms): 551 to 1,268 s each on 16 vCPUs (AMD EPYC, Intel Xeon).", "PBEsol points that relax a cluster, with the search for lower states, in the DFT code, 2 runs (115 atoms): 297 to 440 s each on 16 vCPUs (AMD EPYC 9755, AMD EPYC 9R45).", "rev-vdW-DF2 points that relax a cluster, with the search for lower states, in the DFT code, 2 runs (115 atoms): 328 to 516 s each on 16 vCPUs (AMD EPYC, AMD EPYC 9755).", "r²SCAN+rVV10 single points of a cluster lifted off its slab, with the search for lower states, in the DFT code, 2 runs (3 atoms): 119 to 441 s each on 8 vCPUs (AMD EPYC)."]}